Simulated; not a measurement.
{"formula": "K3Ag2O4", "space_group": "Cmcm", "property": "band gap", "method": {"name": "HSE06, without phonons or spin–orbit coupling", "program": "dft", "known_error": "We have no test on such magnets, and in our tests on 44 magnetic insulators of 3d metals HSE06 missed the measured gap by 0.7 eV on average."}, "notes": ["Whether the gap is direct is judged in the zone of the magnetic cell, which is twice as large as the crystal's primitive cell and folds its bands.", "The remaining notes are on the crystal's structure and ground state.", "r²SCAN can choose the wrong magnetic order, or give one to a crystal that really has none."], "structure": {"cell": {"a": 6.241, "b": 9.091, "c": 11.846}, "sites": [["K", "4c", 0, 0.3122, 0.25], ["K", "8f", 0, 0.3502, 0.5638], ["Ag", "4a", 0, 0, 0], ["Ag", "4c", 0, 0.9263, 0.25], ["O", "16h", 0.2183, 0.0781, 0.6088]], "relaxed_in": "r²SCAN", "starting_structure": "a guess, made by putting other elements into another crystal's structure, and relaxing or resizing it with learned potentials"}, "values": {"band_gap_eV": 2.03, "gap_type": "indirect", "least_direct_gap_eV": 2.1, "sizes_of_the_largest_moments_within_atomic_spheres_μB": {"Ag": 0.42, "O": 0.17}}, "ground_state": {"method": "r²SCAN", "program": "dft", "energy_above_hull_meV_per_atom": 0, "band_gap_eV": 0.83, "magnetic_order": "antiferromagnetic"}, "run_times": {"this_property": ["HSE06 single point with band energies (36 atoms, 12 k-points, bands at 8 k-points, spin-polarised): 2.7 min on 32 vCPUs (Intel Xeon)."]}}